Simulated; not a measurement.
{"material": "P-31m CdAs₂O₆(10-11) on F-43m ZnSe(110)", "family": "junctions of semiconductors and insulators", "design": {"substrate": "ZnSe", "film": "CdAs2O6", "fit": 1}, "method": "One abrupt interface between two stoichiometric slabs in vacuum, at 0 K, with the film strained to the substrate. Indices are on the axes of each space group's standard setting. Each crystal was relaxed beforehand in r²SCAN+rVV10 in VASP. The learned potential PET-MAD ranked its faces and endings, and with D3 chose the arrangement, and but for magnetic metals and some other magnets set the film's thinning and inner displacements and each slab's far face, which DFT holds as they are. r²SCAN+rVV10 in our DFT code (PAW, 480 eV, dipole correction) relaxed up to 6 Å on each side of the interface, and the same atoms of each slab alone, for up to three pairs of endings. The values are those of the pair with the highest work of separation less the cost of its two cuts, which is the potential's less what the bare slabs gain in DFT. Band edges are those of the unstrained bulk crystals in HSE06, plus any spin–orbit shift from r²SCAN in VASP, lined up by the atoms' potentials in each slab's middle, and followed to the interface along any field there.", "check_against_measurements": {"summary": "The valence offsets were compared with published measurements on 103 pairs, whatever face was measured, and the conduction offsets on 40, many of them derived from measured gaps. They were 0.91 and 0.93 eV off (root mean square). Half of the valence offsets were within 0.38 eV, but 19 missed by over 1 eV, and the worst by 3.9 eV. Sorted afterwards, those with a face that is said to be made neutral by a partly filled plane, or with a warning of a field, did no better than predicting no change, and those with a gap of over 6 eV were about 1.2 eV off. The work and the dipole are unchecked. About a fifth of the library was added after this comparison: most of its magnets, ordered alloys and semimetals, every crystal of over 24 atoms, and those with Pr, Nd or a noble gas.", "properties": {"valence offset": {"bar": "missed, with a mean error in a change of 0.92 eV, against a bar of 0.35 and 1.76 for predicting no change", "least_change_taken_as_resolved": "0.95 eV"}, "conduction offset": {"bar": "missed, with a mean error in a change of 0.70 eV, against a bar of 0.35 and 1.42 for predicting no change", "least_change_taken_as_resolved": "0.95 eV"}}}, "known_limit": "Our DFT code often warns that a k-mesh, which is shifted off Γ, lacks the crystal's symmetry. For 107 bulk crystals with that warning, the HSE06 gaps were within 0.1 eV of VASP's. Its effect on the slabs is untested.", "warnings": ["Nothing tests how far the two crystals would react in time, or whether this interface could be grown. Other faces, endings or oxygen contents can give very different values."], "substrate": {"formula": "ZnSe", "space_group": "F-43m", "lattice_lengths_A": [5.645, 5.645, 5.645], "face": "(110)", "cells_in_the_ending": 1, "outer_planes_before_relaxing": "ZnSe, ZnSe at 2.0 Å", "on_the_relaxed_bare_face": "each element's outermost atom lies at a depth of 0.0 Å for Se and 0.6 Å for Zn", "hse06_gap_eV": 2.34, "r2scan_rvv10_gap_without_spin_orbit_coupling_eV": 1.87, "spin_orbit_coupling_included": true, "bare_ionisation_energy_eV": 6.18, "bare_electron_affinity_eV": 3.84}, "film": {"formula": "CdAs2O6", "space_group": "P-31m", "lattice_lengths_A": [4.844, 4.844, 4.877], "face": "(10-11)", "cells_in_the_ending": 1, "outer_planes_before_relaxing": "O₂, AsO at 0.7 Å, CdO at 1.2 Å, As at 1.6 Å", "on_the_relaxed_bare_face": "each element's outermost atom lies at a depth of 0.0 Å for O, 0.7 Å for As and 1.0 Å for Cd", "note": "The lattice lengths are the unstrained crystal's, and the bare levels the strained film's.", "hse06_gap_eV": 4.22, "r2scan_rvv10_gap_without_spin_orbit_coupling_eV": 3.05, "spin_orbit_coupling_included": true, "bare_ionisation_energy_eV": 9.28, "bare_electron_affinity_eV": 5.06}, "fit": "3 cells of CdAs₂O₆(10-11) on 4 of ZnSe(110), with [2-1-1-3] along [1-1-2], in 90.1 Å² and 242 atoms; the film is strained by +1.3% and −4.9% in the plane and +2.1% along its normal", "values": {"valence_offset_eV": -2.59, "conduction_offset_eV": -0.71, "work_of_separation_J_per_m2": 0.41, "shortest_distance_across_A": 2.0, "interface_dipole_eV": 0.51, "alignment": "staggered (type II), with the lower conduction edge in CdAs₂O₆ and the higher valence edge in ZnSe"}, "standard_errors": {}, "definitions": {"valence_offset_eV": "The film's valence edge less the substrate's.", "conduction_offset_eV": "The film's conduction edge less the substrate's.", "work_of_separation_J_per_m2": "The energy to part the interface into two relaxed slabs, with the film still strained.", "shortest_distance_across_A": "The shortest distance between an atom of the substrate and one of the film.", "interface_dipole_eV": "How far joining raises the film's levels against the substrate's, from where a common vacuum level puts them."}, "search": ["the learned potential PET-MAD, with D3's dispersion, relaxed 32 placings, and has a work of separation of 0.39 J/m² for this one", "ZnSe ends, before relaxing and in one cell of its face, in ZnSe, ZnSe at 2.0 Å", "CdAs₂O₆ ends, before relaxing and in one cell of its face, in O₂, AsO at 0.7 Å, CdO at 1.2 Å, As at 1.6 Å"], "other_endings": [], "bonding": "shortest distance across 2.00 Å (O–Zn, the film's atom first); contacts within 1.17 times their covalent radii and 0.7 Å of both atoms' shortest: O–Zn 2.2 per nm² at 2.00–2.12 Å, As–Se 1.1 per nm² at 2.53 Å, Cd–Se 1.1 per nm² at 2.78 Å", "structure": {"cell_A": [[3.991, 5.645, 0.0], [-11.974, 5.645, 0.0], [0.0, 0.0, 51.84]], "symbols": "Zn Se Zn Se Zn Se Zn Se Zn Se Zn Se Zn Se Zn Se Zn Se Zn Se Zn Se Zn Se Zn Se Zn Se Zn Se Zn Se Zn Se Zn Se Zn Se Zn Se Zn Se Zn Se Zn Se Zn Se Zn Se Zn Se Zn Se Zn Se Zn Se Zn Se Zn Se Zn Se Zn Se Zn Se Zn Se Zn Se Zn Se Zn Se Zn Se Zn Se O O As O Cd O As O O O O As O Cd O As O O O O As O Cd O As O O O O As O Cd O As O O O O As O Cd O As O O O O As O Cd O As O O O O As O Cd O As O O O O As O Cd O As O O O O As O Cd O As O O O O As O Cd O As O O O O As O Cd O As O O O O As O Cd O As O O O O As O Cd O As O O O O As O Cd O As O O O O As O Cd O As O O O O As O Cd O As O O O O As O Cd O As O O O O As O Cd O As O O", "substrate_atoms": 80, "positions_from_the_learned_potential_A": [[-5.99, 8.88, 7.34], [-7.99, 4.36, 6.71], [-7.98, 5.63, 8.78], [-5.99, 7.05, 8.88], [-5.99, 8.48, 10.88], [-7.98, 9.9, 10.84], [-7.98, 5.64, 12.85], [-5.99, 7.06, 12.85], [-5.99, 8.47, 14.85], [-7.98, 9.88, 14.85], [-7.98, 5.64, 16.84], [-5.99, 7.06, 16.84], [-5.99, 8.47, 18.84], [-7.98, 9.88, 18.84], [-7.91, 5.59, 20.9], [-5.98, 7.08, 20.83], [-5.92, 8.52, 22.83], [-7.94, 9.94, 22.78], [-8.01, 6.18, 24.67], [-5.91, 7.24, 24.84], [-5.99, 3.24, 7.34], [-3.99, 4.36, 6.71], [-3.99, 5.63, 8.78], [-2.0, 7.05, 8.88], [-5.99, 2.83, 10.88], [-7.98, 4.25, 10.84], [-3.99, 5.64, 12.85], [-2.0, 7.06, 12.85], [-2.0, 8.47, 14.85], [-7.98, 4.23, 14.85], [-3.99, 5.64, 16.84], [-2.0, 7.06, 16.84], [-5.99, 2.82, 18.84], [-7.98, 4.23, 18.84], [-4.02, 5.63, 20.83], [-2.05, 7.09, 20.89], [-2.04, 8.37, 23.06], [-7.93, 4.3, 22.99], [-4.08, 5.87, 24.39], [-1.87, 6.63, 24.83], [1.99, 3.24, 7.34], [-7.99, 10.0, 6.71], [-7.98, 11.28, 8.78], [-9.98, 7.05, 8.88], [2.0, 2.83, 10.88], [0.0, 4.25, 10.84], [0.0, 0.0, 12.85], [-9.98, 7.06, 12.85], [2.0, 2.82, 14.85], [0.0, 4.23, 14.85], [0.0, 0.0, 16.84], [-9.98, 7.06, 16.84], [2.0, 2.82, 18.84], [0.0, 4.23, 18.84], [0.02, 0.04, 20.8], [-9.91, 7.01, 20.74], [2.02, 2.9, 22.6], [-0.05, 4.17, 22.74], [0.03, 0.47, 24.37], [-10.03, 7.43, 24.64], [-2.0, 3.24, 7.34], [-0.0, 4.36, 6.71], [0.0, 5.63, 8.78], [-2.0, 1.41, 8.88], [-1.99, 2.83, 10.88], [-3.99, 4.25, 10.84], [0.0, 5.64, 12.85], [-2.0, 1.41, 12.85], [-2.0, 2.82, 14.85], [-3.99, 4.23, 14.85], [0.0, 5.64, 16.84], [-2.0, 1.41, 16.84], [-2.0, 2.82, 18.84], [-3.99, 4.23, 18.84], [-0.06, 5.68, 20.83], [-2.01, 1.4, 20.82], [-2.05, 2.76, 22.88], [-4.06, 4.12, 22.78], [0.31, 5.28, 24.86], [-2.08, 1.43, 24.9], [-5.01, 9.11, 45.13], [-7.61, 8.47, 45.11], [-3.92, 5.87, 44.45], [-3.08, 7.59, 44.43], [-4.84, 2.69, 44.12], [-5.25, 6.87, 43.77], [-4.36, 8.49, 43.57], [-7.33, 4.33, 43.18], [-5.95, 9.12, 42.88], [-5.28, 3.25, 41.94], [-3.86, 8.08, 41.85], [-6.87, 3.91, 41.44], [-3.39, 1.76, 41.13], [-3.83, 6.09, 40.81], [-1.59, 6.59, 40.6], [-4.76, 2.57, 40.3], [-6.39, 7.8, 39.9], [-6.35, 3.23, 39.79], [-4.34, 6.73, 38.69], [-4.29, 2.15, 38.58], [-5.93, 7.38, 38.18], [-5.11, 9.0, 37.88], [-6.87, 3.89, 37.62], [-7.31, 8.2, 37.36], [-3.83, 6.05, 37.06], [-2.8, 7.52, 36.66], [-5.42, 6.71, 36.54], [-0.75, 6.45, 35.45], [-3.36, 5.63, 35.33], [-2.34, 7.1, 34.93], [-5.51, 3.07, 34.63], [-5.94, 7.38, 34.37], [-3.71, 7.92, 34.11], [-6.88, 3.89, 33.81], [-3.2, 1.59, 33.41], [-1.83, 6.43, 33.3], [-6.46, 8.05, 32.2], [-6.43, 3.48, 32.08], [-5.39, 4.93, 31.7], [-4.57, 6.55, 31.41], [-2.33, 7.08, 31.17], [-4.1, 2.01, 30.85], [-5.93, 7.35, 30.59], [-4.9, 8.79, 30.19], [-7.52, 8.02, 30.05], [-2.77, 7.73, 29.01], [-5.47, 6.93, 28.83], [-4.35, 8.35, 28.5], [-0.89, 6.28, 28.01], [-5.35, 4.87, 27.96], [-5.75, 9.22, 27.66], [-2.16, 7.33, 27.27], [-5.1, 3.0, 26.97], [-3.79, 7.93, 26.84], [0.31, 1.59, 45.13], [1.71, 6.59, 45.11], [-6.59, 9.64, 44.45], [-9.73, 5.71, 44.43], [-7.5, 6.45, 44.12], [-7.91, 10.63, 43.77], [-11.01, 6.61, 43.57], [-9.99, 8.09, 43.18], [-0.63, 1.59, 42.88], [-7.94, 7.01, 41.94], [-10.51, 6.19, 41.85], [-9.53, 7.67, 41.44], [-6.05, 5.52, 41.13], [-6.49, 9.85, 40.81], [-8.24, 4.71, 40.6], [-7.42, 6.33, 40.3], [2.92, 5.92, 39.9], [-9.01, 6.99, 39.79], [-7.0, 10.49, 38.69], [-6.95, 5.92, 38.58], [3.38, 5.5, 38.18], [0.21, 1.47, 37.88], [-9.53, 7.66, 37.62], [2.0, 6.32, 37.36], [-6.49, 9.82, 37.06], [-9.45, 5.63, 36.66], [-8.08, 10.47, 36.54], [-7.4, 4.57, 35.45], [-6.02, 9.4, 35.33], [-8.99, 5.22, 34.93], [-8.17, 6.84, 34.63], [3.37, 5.5, 34.37], [-10.37, 6.04, 34.11], [-9.54, 7.65, 33.81], [-5.86, 5.35, 33.41], [-8.48, 4.55, 33.3], [2.85, 6.17, 32.2], [-9.08, 7.24, 32.08], [-8.06, 8.7, 31.69], [-7.25, 10.32, 31.37], [-8.99, 5.16, 31.21], [-6.77, 5.75, 30.87], [3.33, 5.48, 30.56], [0.34, 1.33, 30.13], [1.76, 6.16, 30.03], [-9.53, 5.95, 29.13], [-8.18, 10.68, 28.83], [-11.15, 6.52, 28.45], [-7.6, 4.39, 28.37], [-7.98, 8.47, 27.91], [-0.47, 1.74, 27.57], [-8.99, 5.21, 27.63], [-7.99, 6.28, 26.77], [-10.58, 5.75, 26.94], [-2.35, 5.35, 45.13], [-4.95, 4.71, 45.11], [-1.26, 2.11, 44.45], [-0.42, 3.83, 44.43], [1.82, 4.57, 44.12], [-2.59, 3.1, 43.77], [-1.7, 4.73, 43.57], [-0.68, 6.21, 43.18], [-3.29, 5.36, 42.88], [1.37, 5.13, 41.94], [-1.2, 4.31, 41.85], [-0.22, 5.79, 41.44], [-8.71, 9.28, 41.13], [-1.17, 2.33, 40.81], [1.07, 2.83, 40.6], [1.89, 4.45, 40.3], [-3.73, 4.03, 39.9], [0.3, 5.11, 39.79], [-1.68, 2.97, 38.69], [2.36, 4.03, 38.58], [-3.27, 3.62, 38.18], [-2.45, 5.24, 37.88], [-0.22, 5.78, 37.62], [-4.65, 4.44, 37.36], [-1.16, 2.29, 37.06], [-0.14, 3.75, 36.66], [-2.76, 2.95, 36.54], [-10.06, 8.33, 35.45], [-0.7, 1.87, 35.33], [0.32, 3.34, 34.93], [1.14, 4.96, 34.63], [-3.28, 3.61, 34.37], [-1.05, 4.16, 34.11], [-0.23, 5.77, 33.81], [-8.52, 9.12, 33.41], [0.83, 2.66, 33.3], [-3.8, 4.29, 32.2], [0.22, 5.36, 32.08], [1.25, 6.83, 31.68], [-1.9, 2.81, 31.39], [0.3, 3.33, 31.17], [2.53, 3.85, 30.86], [-3.27, 3.63, 30.56], [-2.27, 5.1, 30.12], [-4.87, 4.27, 30.07], [-0.2, 4.07, 29.0], [-2.81, 3.21, 28.83], [-1.86, 4.72, 28.37], [1.72, 2.51, 28.11], [1.26, 6.88, 27.77], [-3.15, 5.57, 27.54], [0.3, 3.42, 27.45], [1.19, 4.54, 26.52], [-1.29, 3.95, 26.81]], "relaxed_positions_A": [[-5.99, 8.88, 7.34], [-7.99, 4.36, 6.71], [-7.98, 5.63, 8.78], [-5.99, 7.05, 8.88], [-5.99, 8.48, 10.88], [-7.98, 9.9, 10.84], [-7.98, 5.64, 12.85], [-5.99, 7.06, 12.85], [-5.99, 8.47, 14.85], [-7.98, 9.88, 14.85], [-7.98, 5.64, 16.84], [-5.99, 7.06, 16.84], [-5.99, 8.47, 18.84], [-7.98, 9.88, 18.84], [-7.91, 5.59, 20.89], [-5.97, 7.08, 20.84], [-5.92, 8.52, 22.84], [-7.91, 9.96, 22.81], [-7.99, 6.16, 24.64], [-5.89, 7.24, 24.88], [-5.99, 3.24, 7.34], [-3.99, 4.36, 6.71], [-3.99, 5.63, 8.78], [-2.0, 7.05, 8.88], [-5.99, 2.83, 10.88], [-7.98, 4.25, 10.84], [-3.99, 5.64, 12.85], [-2.0, 7.06, 12.85], [-2.0, 8.47, 14.85], [-7.98, 4.23, 14.85], [-3.99, 5.64, 16.84], [-2.0, 7.06, 16.84], [-5.99, 2.82, 18.84], [-7.98, 4.23, 18.84], [-4.01, 5.63, 20.82], [-2.05, 7.08, 20.9], [-2.04, 8.38, 23.04], [-7.93, 4.29, 22.99], [-4.08, 5.85, 24.41], [-1.85, 6.62, 24.84], [1.99, 3.24, 7.34], [-7.99, 10.0, 6.71], [-7.98, 11.28, 8.78], [-9.98, 7.05, 8.88], [2.0, 2.83, 10.88], [0.0, 4.25, 10.84], [0.0, 0.0, 12.85], [-9.98, 7.06, 12.85], [2.0, 2.82, 14.85], [0.0, 4.23, 14.85], [0.0, 0.0, 16.84], [-9.98, 7.06, 16.84], [2.0, 2.82, 18.84], [0.0, 4.23, 18.84], [0.03, 0.04, 20.8], [-9.9, 7.02, 20.75], [2.05, 2.92, 22.6], [-0.04, 4.16, 22.71], [0.12, 0.45, 24.46], [-9.97, 7.48, 24.68], [-2.0, 3.24, 7.34], [-0.0, 4.36, 6.71], [0.0, 5.63, 8.78], [-2.0, 1.41, 8.88], [-1.99, 2.83, 10.88], [-3.99, 4.25, 10.84], [0.0, 5.64, 12.85], [-2.0, 1.41, 12.85], [-2.0, 2.82, 14.85], [-3.99, 4.23, 14.85], [0.0, 5.64, 16.84], [-2.0, 1.41, 16.84], [-2.0, 2.82, 18.84], [-3.99, 4.23, 18.84], [-0.06, 5.69, 20.81], [-2.01, 1.39, 20.82], [-2.04, 2.76, 22.85], [-4.05, 4.12, 22.78], [0.32, 5.23, 24.82], [-2.06, 1.39, 24.86], [-5.02, 9.11, 45.13], [-7.62, 8.46, 45.11], [-3.94, 5.87, 44.45], [-3.09, 7.59, 44.43], [-4.85, 2.68, 44.12], [-5.26, 6.86, 43.77], [-4.38, 8.48, 43.58], [-7.35, 4.32, 43.18], [-5.97, 9.11, 42.89], [-5.29, 3.24, 41.94], [-3.87, 8.07, 41.85], [-6.89, 3.9, 41.44], [-3.41, 1.75, 41.13], [-3.85, 6.09, 40.81], [-1.6, 6.59, 40.6], [-4.78, 2.57, 40.31], [-6.41, 7.79, 39.91], [-6.37, 3.22, 39.79], [-4.35, 6.72, 38.69], [-4.31, 2.15, 38.58], [-5.95, 7.38, 38.18], [-5.12, 8.99, 37.88], [-6.89, 3.89, 37.62], [-7.32, 8.2, 37.36], [-3.84, 6.05, 37.06], [-2.81, 7.51, 36.66], [-5.43, 6.7, 36.55], [-0.76, 6.44, 35.45], [-3.37, 5.63, 35.33], [-2.36, 7.09, 34.93], [-5.52, 3.07, 34.63], [-5.96, 7.37, 34.37], [-3.73, 7.91, 34.11], [-6.9, 3.89, 33.81], [-3.21, 1.58, 33.41], [-1.84, 6.42, 33.3], [-6.48, 8.04, 32.2], [-6.45, 3.48, 32.09], [-5.4, 4.93, 31.69], [-4.59, 6.54, 31.42], [-2.33, 7.08, 31.15], [-4.11, 2.0, 30.86], [-5.94, 7.35, 30.58], [-4.9, 8.78, 30.2], [-7.53, 8.01, 30.05], [-2.76, 7.72, 29.02], [-5.46, 6.92, 28.83], [-4.34, 8.35, 28.5], [-0.9, 6.26, 28.02], [-5.36, 4.87, 27.94], [-5.75, 9.2, 27.66], [-2.16, 7.31, 27.26], [-5.05, 2.96, 27.0], [-3.78, 7.94, 26.84], [0.3, 1.58, 45.13], [1.69, 6.58, 45.11], [-6.6, 9.63, 44.45], [-9.74, 5.7, 44.43], [-7.51, 6.45, 44.12], [-7.92, 10.62, 43.77], [-11.03, 6.6, 43.58], [-10.01, 8.09, 43.18], [-0.65, 1.59, 42.89], [-7.95, 7.01, 41.94], [-10.53, 6.19, 41.85], [-9.55, 7.66, 41.44], [-6.07, 5.52, 41.13], [-6.51, 9.85, 40.81], [-8.26, 4.71, 40.6], [-7.44, 6.33, 40.31], [2.91, 5.91, 39.91], [-9.03, 6.98, 39.79], [-7.01, 10.49, 38.69], [-6.97, 5.91, 38.58], [3.36, 5.49, 38.18], [0.2, 1.47, 37.88], [-9.55, 7.65, 37.62], [1.99, 6.31, 37.36], [-6.5, 9.81, 37.06], [-9.47, 5.63, 36.66], [-8.1, 10.47, 36.55], [-7.41, 4.56, 35.45], [-6.04, 9.39, 35.33], [-9.01, 5.21, 34.93], [-8.18, 6.83, 34.63], [3.36, 5.49, 34.37], [-10.38, 6.03, 34.11], [-9.56, 7.65, 33.81], [-5.87, 5.35, 33.41], [-8.49, 4.54, 33.3], [2.83, 6.16, 32.2], [-9.1, 7.23, 32.09], [-8.07, 8.7, 31.69], [-7.27, 10.31, 31.38], [-9.0, 5.16, 31.2], [-6.77, 5.75, 30.87], [3.31, 5.47, 30.55], [0.33, 1.31, 30.14], [1.74, 6.15, 30.04], [-9.55, 5.94, 29.11], [-8.19, 10.67, 28.83], [-11.17, 6.51, 28.45], [-7.61, 4.39, 28.39], [-8.0, 8.47, 27.9], [-0.48, 1.73, 27.56], [-9.0, 5.2, 27.62], [-7.98, 6.25, 26.76], [-10.59, 5.73, 26.94], [-2.36, 5.34, 45.13], [-4.96, 4.7, 45.11], [-1.28, 2.11, 44.45], [-0.43, 3.82, 44.43], [1.8, 4.56, 44.12], [-2.6, 3.1, 43.77], [-1.72, 4.72, 43.58], [-0.7, 6.2, 43.18], [-3.31, 5.35, 42.89], [1.36, 5.13, 41.94], [-1.21, 4.31, 41.85], [-0.24, 5.78, 41.44], [-8.73, 9.28, 41.13], [-1.18, 2.32, 40.81], [1.06, 2.83, 40.6], [1.87, 4.45, 40.31], [-3.75, 4.03, 39.91], [0.29, 5.1, 39.79], [-1.69, 2.96, 38.69], [2.35, 4.03, 38.58], [-3.29, 3.61, 38.18], [-2.46, 5.23, 37.88], [-0.24, 5.77, 37.62], [-4.66, 4.43, 37.36], [-1.18, 2.29, 37.06], [-0.15, 3.75, 36.66], [-2.77, 2.94, 36.55], [-10.07, 8.32, 35.45], [-0.71, 1.87, 35.33], [0.31, 3.33, 34.93], [1.13, 4.95, 34.63], [-3.29, 3.61, 34.37], [-1.07, 4.15, 34.11], [-0.25, 5.77, 33.81], [-8.53, 9.11, 33.41], [0.82, 2.66, 33.3], [-3.82, 4.28, 32.2], [0.2, 5.36, 32.08], [1.24, 6.82, 31.67], [-1.92, 2.8, 31.4], [0.29, 3.33, 31.14], [2.52, 3.84, 30.85], [-3.28, 3.62, 30.56], [-2.27, 5.09, 30.14], [-4.88, 4.26, 30.07], [-0.21, 4.06, 28.99], [-2.82, 3.22, 28.85], [-1.86, 4.71, 28.38], [1.7, 2.5, 28.13], [1.17, 7.08, 27.53], [-3.16, 5.56, 27.55], [0.29, 3.4, 27.44], [1.16, 4.49, 26.47], [-1.33, 3.92, 26.84]], "largest_force_eV_per_A": 0.149}, "run_times": ["structure search with the learned potential PET-MAD and D3 (242 atoms): 1,151 s on 16 vCPUs (AMD EPYC).", "r²SCAN+rVV10 potentials and edges of a bulk crystal in our DFT code, 2 runs (2 to 9 atoms): 5 to 6 s each on 16 vCPUs (AMD EPYC, Intel Xeon).", "HSE06 band edges of a bulk crystal in our DFT code, 2 runs (2 to 9 atoms): 6 to 12 s each on 16 vCPUs (AMD EPYC).", "r²SCAN+rVV10 relaxation of a slab in our DFT code, 3 runs (80 to 242 atoms): 79 to 3,143 s each on 16 vCPUs (AMD EPYC, Intel Xeon).", "r²SCAN+rVV10 single point of a slab in our DFT code, 3 runs (80 to 242 atoms): 115 to 774 s each on 16 vCPUs (Intel Xeon)."]}